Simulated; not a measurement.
{"material": "C2/m CuAl(001) on Pm-3m SrZrO₃(110)", "family": "metals on semiconductors and insulators", "design": {"substrate": "SrZrO3 Pm-3m", "film": "CuAl", "fit": 1}, "method": "One abrupt interface between two stoichiometric slabs in vacuum, at 0 K, with the film strained to the substrate. Indices are on the axes of each space group's standard setting. Each crystal was relaxed beforehand in r²SCAN+rVV10 in VASP. The learned potential PET-MAD ranked its faces and endings, and with D3 chose the arrangement, and but for magnetic metals and some other magnets set the film's thinning and inner displacements and each slab's far face, which DFT holds as they are. r²SCAN+rVV10 in our DFT code (PAW, 480 eV, dipole correction) relaxed up to 6 Å on each side of the interface, and the same atoms of each slab alone, for up to three pairs of endings. The values are those of the pair with the highest work of separation less the cost of its two cuts, which is the potential's less what the bare slabs gain in DFT. Band edges are those of the unstrained bulk crystals in HSE06, plus any spin–orbit shift from r²SCAN in VASP, lined up by the atoms' potentials in each slab's middle, and followed to the interface along any field there.", "check_against_measurements": {"summary": "The barriers were compared with published measurements on 249 pairs, whatever face was measured and with a pair's two barriers related by its measured gap, and were 0.45 eV off for electrons and 0.53 for holes (root mean square), with the largest misses on wide gaps. Their differences between two substrates under one metal beat predicting none, though for electrons only narrowly without the gaps of over 5 eV, but those between two metals on one substrate didn't: they were 0.44 eV off against 0.38, though 70% of those measured at 0.2 eV or more had the right sign. The works were compared with those of 62 pairs, mostly from liquid drops on ceramics or glass and then raised by 28% (the median by which the solid metals' calculated surface energies exceed their liquids' measured surface tensions), and were 0.76 J/m² too high on average, most of all on nitrides, SiC and diamond, and their differences were worse than predicting none (1.04 against 0.54 J/m²). The dipole is unchecked. Where two metals' barriers were calculated to differ by 0.65 eV or more, the measured difference was typically a third of that, so a ranking of metals is the calculation's, and may not hold in real contacts. The 25 electron barriers that were calculated at 0.6 eV or less, with 1.5 eV or more for holes, were 0.5 eV too low on average. About a fifth of the library was added after this comparison: most of its magnets, ordered alloys and semimetals, every crystal of over 24 atoms, and those with Pr, Nd or a noble gas. Eleven electron barriers with those metals, seven of them Cr's, were then 0.77 eV off, or 0.43 without Cr on BN, which was 2.2 eV too low. Three more were stopped unfinished.", "properties": {"electron barrier": {"bar": "missed, with an error in a change of substrate of 0.63 eV, against a bar of 0.40 and 1.31 for predicting no change", "least_change_taken_as_resolved": "0.65 eV"}, "hole barrier": {"bar": "missed, with an error in a change of substrate of 0.80 eV, against a bar of 0.40 and 1.71 for predicting no change", "least_change_taken_as_resolved": "0.8 eV"}}, "failed": {"a barrier's change between two metals on one substrate": "an error of 0.44 eV, against a bar of 0.40 and 0.38 for predicting no change", "work of separation": "an error in a change of 1.04 J/m², against a bar of 0.45 and 0.54 for predicting no change"}}, "known_limit": "Against measurements of liquid metals on crystals with a gap, this method's works of separation did worse than predicting no change. They are those of ideal, clean faces, and can be many times the measured ones, above all on diamond, SiC and nitrides.", "warnings": ["Nothing tests how far the two crystals would react in time, or whether this interface could be grown. Other faces, endings or oxygen contents can give very different values."], "caution": "Some of these results are doubtful; see the notes after them.", "substrate": {"formula": "SrZrO3", "space_group": "Pm-3m", "lattice_lengths_A": [4.14, 4.14, 4.14], "face": "(110)", "cells_in_the_ending": 1, "outer_planes_before_relaxing": "O, SrZrO at 1.5 Å, O₂ at 2.9 Å (the cut goes through a plane of O₂, and leaves it partly filled, with O)", "on_the_relaxed_bare_face": "each element's outermost atom lies at a depth of 0.0 Å for O, 0.9 Å for Sr and 0.9 Å for Zr", "hse06_gap_eV": 4.85, "r2scan_rvv10_gap_without_spin_orbit_coupling_eV": 3.9, "spin_orbit_coupling_included": true, "bare_ionisation_energy_eV": 7.04, "bare_electron_affinity_eV": 2.19}, "film": {"formula": "CuAl", "space_group": "C2/m", "lattice_lengths_A": [11.932, 4.062, 6.834], "face": "(001)", "cells_in_the_ending": 1, "outer_planes_before_relaxing": "CuAl₂, Cu₂ at 1.3 Å, Al₂ at 2.7 Å", "on_the_relaxed_bare_face": "each element's outermost atom lies at a depth of 0.0 Å for Cu and 0.0 Å for Al", "note": "The lattice lengths are the unstrained crystal's, and the bare levels the strained film's.", "bare_work_function_eV": 4.02}, "fit": "2 cells of CuAl(001) on 2 of SrZrO₃(110), with [010] along [001], in 48.5 Å² and 130 atoms; the film is strained by +1.9% and −1.9% in the plane and +0.4% along its normal", "values": {"electron_barrier_eV": 0.68, "hole_barrier_eV": 4.17, "work_of_separation_J_per_m2": 1.46, "shortest_distance_across_A": 1.8, "interface_dipole_eV": 1.15}, "standard_errors": {"work_of_separation_J_per_m2": 0.02, "electron_barrier_eV": 0.29, "hole_barrier_eV": 0.29, "interface_dipole_eV": 0.06, "shortest_distance_across_A": 0.02}, "definitions": {"electron_barrier_eV": "The substrate's conduction edge less the Fermi level.", "hole_barrier_eV": "The Fermi level less the substrate's valence edge.", "work_of_separation_J_per_m2": "The energy to part the interface into two relaxed slabs, with the film still strained.", "shortest_distance_across_A": "The shortest distance between an atom of the substrate and one of the film.", "interface_dipole_eV": "How far joining raises the film's levels against the substrate's, from where a common vacuum level puts them.", "standard_errors": "Rough allowances for tied endings, a field in a slab, charge in r²SCAN's bands or a semimetal's gap on the k-mesh. They aren't statistical, and leave out the method's own error."}, "search": ["the learned potential PET-MAD, with D3's dispersion, relaxed 48 placings of 3 pairs of endings, and has a work of separation of 1.63 J/m² for this one", "SrZrO₃ ends, before relaxing and in one cell of its face, in O, SrZrO at 1.5 Å, O₂ at 2.9 Å (the cut goes through a plane of O₂, and leaves it partly filled, with O)", "CuAl ends, before relaxing and in one cell of its face, in CuAl₂, Cu₂ at 1.3 Å, Al₂ at 2.7 Å"], "other_endings": ["in the same DFT with CuAl ending in Cu₂, Al₂ at 1.4 Å, Al at 1.7 Å, Cu₂ at 3.0 Å, which ranks 0.03 J/m² behind: electron barrier 1.26 eV, hole barrier 3.59 eV, dipole +1.03 eV and work of separation 1.42 J/m², with a bare work function of 4.47 eV for CuAl and Al–O nearest across (its joined cell's furthest atom, of Al, moved 1.67 Å; less sure, for a rearranged joined cell)", "in the same DFT with CuAl ending in Cu₂, CuAl₂ at 1.3 Å, Cu₂ at 2.7 Å, which ranks 0.12 J/m² behind: electron barrier 1.40 eV, hole barrier 3.45 eV, dipole +1.20 eV and work of separation 1.41 J/m², with a bare work function of 4.79 eV for CuAl and Al–O nearest across (its joined cell's furthest atom, of Al, moved 1.22 Å; less sure, for a rearranged joined cell)", "another pair of endings ties with the first, in this ranking or in the potential's alone, so its values could have come first"], "bonding": "shortest distance across 1.80 Å (Al–O, the film's atom first); contacts within 1.17 times their covalent radii and 0.7 Å of both atoms' shortest: Al–O 4.1 per nm² at 1.80 Å, Cu–Zr 4.1 per nm² at 3.27–3.28 Å, Al–Sr 4.1 per nm² at 3.54–3.55 Å", "structure": {"cell_A": [[4.14, 0.0, 0.0], [0.0, 11.709, 0.0], [0.0, 0.0, 50.4]], "symbols": "O Sr Zr O O O Sr Zr O O O Sr Zr O O O Sr Zr O O O Sr Zr O O O Sr Zr O O O Sr Zr O O O Sr Zr O O O Sr Zr O O O Sr Zr O O O Sr Zr O O O Sr Zr O O O Sr Zr O O O Sr Zr O O Cu Cu Al Al Al Cu Cu Al Cu Al Cu Cu Al Al Al Cu Cu Al Cu Al Cu Cu Al Al Al Cu Cu Al Cu Al Cu Cu Al Al Al Cu Cu Al Cu Al Cu Cu Al Al Al Cu Cu Al Cu Al Cu Cu Al Al Al Cu Cu Al Cu Al", "substrate_atoms": 70, "positions_from_the_learned_potential_A": [[2.07, 4.83, 6.95], [0.0, 0.12, 7.81], [2.07, 3.13, 7.86], [0.0, 2.68, 7.66], [2.07, 1.16, 9.02], [2.07, 4.01, 9.62], [4.14, 3.08, 10.9], [2.07, 0.03, 10.7], [0.0, 11.62, 10.74], [2.07, 4.39, 12.21], [2.07, 1.46, 12.21], [0.0, 0.0, 13.68], [2.07, 2.93, 13.68], [0.0, 2.93, 13.68], [2.07, 1.46, 15.14], [2.07, 4.39, 15.14], [0.0, 2.93, 16.61], [2.07, 0.0, 16.61], [0.0, 0.0, 16.61], [2.07, 4.39, 18.07], [2.07, 1.46, 18.07], [0.0, 0.0, 19.53], [2.07, 2.93, 19.53], [0.0, 2.93, 19.53], [2.07, 1.46, 21.0], [2.07, 4.39, 21.0], [0.0, 3.05, 22.31], [2.07, 11.7, 22.47], [0.0, 11.67, 22.48], [2.09, 4.01, 23.59], [2.07, 0.98, 24.29], [0.03, 0.02, 25.32], [2.07, 2.88, 25.2], [4.12, 2.69, 24.94], [1.69, 4.52, 26.36], [2.07, 10.68, 6.95], [0.0, 5.97, 7.81], [2.07, 8.99, 7.86], [0.0, 8.53, 7.66], [2.07, 7.02, 9.02], [2.07, 9.86, 9.62], [4.14, 8.93, 10.9], [2.07, 5.89, 10.7], [0.0, 5.76, 10.74], [2.07, 10.25, 12.21], [2.07, 7.32, 12.21], [0.0, 5.85, 13.68], [2.07, 8.78, 13.68], [0.0, 8.78, 13.68], [2.07, 7.32, 15.14], [2.07, 10.25, 15.14], [0.0, 8.78, 16.61], [2.07, 5.85, 16.61], [0.0, 5.85, 16.61], [2.07, 10.25, 18.07], [2.07, 7.32, 18.07], [0.0, 5.85, 19.53], [2.07, 8.78, 19.53], [0.0, 8.78, 19.53], [2.07, 7.32, 21.0], [2.07, 10.25, 21.0], [4.14, 8.91, 22.32], [2.07, 5.85, 22.47], [4.14, 5.81, 22.48], [2.05, 9.87, 23.59], [2.07, 6.84, 24.28], [4.11, 5.87, 25.31], [2.07, 8.74, 25.2], [0.02, 8.53, 24.94], [2.48, 10.36, 26.37], [3.13, 11.7, 43.45], [1.06, 10.11, 43.42], [3.13, 2.19, 42.28], [1.06, 0.41, 42.29], [3.13, 9.86, 41.94], [1.06, 2.0, 40.56], [3.13, 0.41, 40.59], [1.06, 8.59, 39.34], [3.13, 10.0, 39.31], [1.06, 11.39, 39.31], [1.06, 1.99, 38.05], [3.13, 0.41, 37.99], [3.13, 10.06, 36.72], [3.13, 2.24, 36.51], [1.06, 0.27, 36.3], [1.06, 9.92, 35.03], [3.13, 8.34, 34.97], [3.13, 10.63, 33.72], [1.06, 0.32, 33.69], [3.13, 1.72, 33.67], [1.06, 9.88, 32.4], [3.12, 8.33, 32.4], [1.06, 0.39, 31.18], [3.1, 10.13, 30.88], [3.14, 2.31, 30.67], [3.18, 0.25, 29.39], [1.0, 10.44, 29.35], [1.16, 1.21, 28.46], [3.24, 2.41, 28.16], [2.99, 9.82, 27.99], [1.06, 5.84, 43.45], [3.13, 4.26, 43.42], [1.06, 8.05, 42.28], [3.13, 6.27, 42.29], [1.06, 4.01, 41.94], [3.13, 7.85, 40.56], [1.06, 6.26, 40.59], [3.13, 2.74, 39.34], [1.06, 4.14, 39.31], [3.13, 5.54, 39.31], [3.13, 7.84, 38.05], [1.06, 6.27, 37.99], [1.06, 4.2, 36.72], [1.06, 8.09, 36.51], [3.13, 6.13, 36.3], [3.13, 4.06, 35.03], [1.06, 2.49, 34.97], [1.06, 4.78, 33.72], [3.13, 6.18, 33.69], [1.06, 7.58, 33.67], [3.13, 4.02, 32.4], [1.06, 2.47, 32.4], [3.12, 6.24, 31.18], [1.09, 4.28, 30.88], [1.05, 8.16, 30.68], [1.01, 6.11, 29.4], [3.18, 4.58, 29.35], [3.03, 7.06, 28.47], [0.94, 8.26, 28.17], [1.2, 3.97, 27.99]], "relaxed_positions_A": [[2.07, 4.83, 6.95], [0.0, 0.12, 7.81], [2.07, 3.13, 7.86], [0.0, 2.68, 7.66], [2.07, 1.16, 9.02], [2.07, 4.01, 9.62], [4.14, 3.08, 10.9], [2.07, 0.03, 10.7], [0.0, 11.62, 10.74], [2.07, 4.39, 12.21], [2.07, 1.46, 12.21], [0.0, 0.0, 13.68], [2.07, 2.93, 13.68], [0.0, 2.93, 13.68], [2.07, 1.46, 15.14], [2.07, 4.39, 15.14], [0.0, 2.93, 16.61], [2.07, 0.0, 16.61], [0.0, 0.0, 16.61], [2.07, 4.39, 18.07], [2.07, 1.46, 18.07], [0.0, 0.0, 19.53], [2.07, 2.93, 19.53], [0.0, 2.93, 19.53], [2.07, 1.46, 21.0], [2.07, 4.39, 21.0], [0.0, 3.04, 22.34], [2.07, 11.7, 22.48], [0.0, 11.7, 22.44], [2.09, 4.01, 23.57], [2.08, 0.96, 24.3], [0.04, 0.03, 25.38], [2.07, 2.89, 25.21], [4.12, 2.68, 24.94], [1.7, 4.51, 26.37], [2.07, 10.68, 6.95], [0.0, 5.97, 7.81], [2.07, 8.99, 7.86], [0.0, 8.53, 7.66], [2.07, 7.02, 9.02], [2.07, 9.86, 9.62], [4.14, 8.93, 10.9], [2.07, 5.89, 10.7], [0.0, 5.76, 10.74], [2.07, 10.25, 12.21], [2.07, 7.32, 12.21], [0.0, 5.85, 13.68], [2.07, 8.78, 13.68], [0.0, 8.78, 13.68], [2.07, 7.32, 15.14], [2.07, 10.25, 15.14], [0.0, 8.78, 16.61], [2.07, 5.85, 16.61], [0.0, 5.85, 16.61], [2.07, 10.25, 18.07], [2.07, 7.32, 18.07], [0.0, 5.85, 19.53], [2.07, 8.78, 19.53], [0.0, 8.78, 19.53], [2.07, 7.32, 21.0], [2.07, 10.25, 21.0], [4.14, 8.89, 22.34], [2.07, 5.85, 22.48], [4.14, 5.85, 22.44], [2.05, 9.86, 23.57], [2.07, 6.82, 24.3], [4.1, 5.88, 25.38], [2.07, 8.74, 25.21], [0.02, 8.54, 24.94], [2.46, 10.36, 26.38], [3.12, 11.67, 43.54], [1.05, 10.09, 43.5], [3.12, 2.17, 42.37], [1.05, 0.39, 42.38], [3.12, 9.84, 42.02], [1.05, 1.97, 40.64], [3.12, 0.38, 40.67], [1.05, 8.57, 39.43], [3.12, 9.97, 39.4], [1.05, 11.37, 39.39], [1.05, 1.96, 38.14], [3.12, 0.39, 38.07], [3.12, 10.03, 36.81], [3.12, 2.21, 36.6], [1.05, 0.25, 36.38], [1.05, 9.89, 35.11], [3.12, 8.32, 35.05], [3.12, 10.61, 33.8], [1.05, 0.3, 33.78], [3.12, 1.7, 33.76], [1.05, 9.87, 32.47], [3.12, 8.3, 32.47], [1.06, 0.37, 31.23], [3.09, 10.09, 30.92], [3.14, 2.29, 30.76], [3.17, 0.25, 29.46], [0.98, 10.42, 29.39], [1.17, 1.23, 28.52], [3.26, 2.43, 28.23], [2.95, 9.83, 28.02], [1.05, 5.82, 43.54], [3.12, 4.23, 43.5], [1.05, 8.02, 42.37], [3.12, 6.24, 42.38], [1.05, 3.98, 42.02], [3.12, 7.83, 40.64], [1.05, 6.24, 40.67], [3.12, 2.72, 39.43], [1.05, 4.12, 39.4], [3.12, 5.52, 39.39], [3.12, 7.82, 38.14], [1.05, 6.24, 38.07], [1.05, 4.18, 36.81], [1.05, 8.07, 36.6], [3.12, 6.1, 36.38], [3.12, 4.04, 35.11], [1.05, 2.46, 35.05], [1.05, 4.75, 33.8], [3.12, 6.15, 33.78], [1.05, 7.55, 33.76], [3.12, 4.02, 32.47], [1.05, 2.44, 32.47], [3.11, 6.23, 31.23], [1.08, 4.24, 30.92], [1.03, 8.14, 30.76], [1.0, 6.11, 29.47], [3.19, 4.56, 29.39], [3.0, 7.08, 28.53], [0.91, 8.28, 28.23], [1.22, 3.98, 28.02]], "largest_force_eV_per_A": 0.006}, "notes_on_the_results": {"warnings": ["SrZrO₃'s bare levels, and so the dipole, are those of its partly filled plane, and may be far from a real surface's. So may the line-up, where the crystals hardly bond."]}, "run_times": ["structure search with the learned potential PET-MAD and D3 (130 atoms): 321 s on 16 vCPUs (AMD EPYC).", "r²SCAN+rVV10 potentials and edges of a bulk crystal in our DFT code (5 atoms): 4 s on 16 vCPUs (AMD EPYC).", "HSE06 band edges of a bulk crystal in our DFT code (5 atoms): 7 s on 16 vCPUs (AMD EPYC).", "r²SCAN+rVV10 relaxation of a slab in our DFT code, 7 runs (60 to 130 atoms): 75 to 1,375 s each on 16 vCPUs (Intel Xeon).", "r²SCAN+rVV10 single point of a slab in our DFT code, 7 runs (60 to 130 atoms): 87 to 993 s each on 16 vCPUs (Intel Xeon)."]}